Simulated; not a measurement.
{"formula": "EuMnOTe2", "space_group": "C2/m", "property": "Bader charges", "method": {"name": "r²SCAN, with Bader's analysis of the density", "program": "our DFT code", "known_error": "In our tests on over 100 crystals, our DFT code's and VASP's mean charges of an element differed by 0.01 e in the median, and by about 0.3 e at most, in perchlorates, where our DFT code's match a calculation with all the electrons."}, "notes": ["Sites are numbered by element in the order of the structure's list, and are given only where an element's atoms differ by 0.05 e or more.", "A Bader charge is not an oxidation state: in a salt it's usually smaller, and in an alloy it also counts how the atoms share the space.", "Our own script averages the atoms' charges, and gives any maximum of the density on a bond between two like atoms of a non-metal or metalloid to those atoms.", "Electrons between the atoms, as in an electride, count as an atom's unless the density has a maximum there.", "The values leave out spin–orbit coupling.", "The remaining notes are on the crystal's structure and ground state.", "r²SCAN puts Eu's filled 4f levels too high, which narrows the gap of a compound of divalent Eu or closes it, and its volume can be 5% too small.", "r²SCAN can give a metal moments that are too large, or that the real one lacks, and can choose the wrong order."], "caution": "The crystal's structure or ground state is in some doubt; see the notes after the results.", "values": {"mean_charges_e": {"Eu": 1.68, "Mn": 1.09, "O": -1.33, "Te": -0.72}, "charges_of_unlike_sites_e": {"Mn1": 0.87, "Mn2": 1.31, "Te1": -0.82, "Te2": -0.63}, "mean_basin_volumes_Å3": {"Eu": 18.5, "Mn": 11.7, "O": 13.5, "Te": 34.3}}, "structure": {"cell": {"a": 11.996, "b": 4.043, "c": 9.266, "beta": 91.83}, "sites": [["Eu", "4i", 0.2186, 0, 0.3403], ["Mn", "2a", 0, 0, 0], ["Mn", "2d", 0, 0.5, 0.5], ["O", "4i", 0.3445, 0, 0.5475], ["Te", "4i", 0.0553, 0, 0.707], ["Te", "4i", 0.3543, 0, 0.9569]], "relaxed_in": "r²SCAN", "starting_structure": "a guess, made by putting other elements into another crystal's structure, and relaxing or resizing it with learned potentials"}, "ground_state": {"method": "r²SCAN", "program": "our DFT code", "energy_above_hull_meV_per_atom": 11, "magnetic_order": "ferromagnetic"}, "notes_on_the_results": {"notes": ["The remaining notes are on the crystal's structure and ground state.", "Spin–orbit coupling takes the ground state's density of states at the Fermi level from 0.87 to 1.09 per eV per atom. So large a change may come from a sharp peak, and is then unreliable."]}, "run_times": {"this_property": ["Our DFT code, r²SCAN single point with Bader charges (10 atoms, 432 k-points, spin-polarised): 2.2 min on 16 vCPUs (Intel Xeon)."]}}